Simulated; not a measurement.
{"formula": "Cs4AlSbCl12", "space_group": "P4/mmm", "property": "band gap", "method": {"name": "HSE06, without phonons or spin–orbit coupling, but for the values that name the coupling", "program": "dft", "known_error": "In our tests on 31 oxides and halides of Zn, Cd, Ga, In, Ge, Sn or Sb, HSE06's gap was nearly always narrower than the measured one, by 0.55 eV on average."}, "notes": ["Whether the gap is direct is left open, since the calculated cell is nearly 4 copies of a smaller one, whose bands it folds together.", "The change that spin–orbit coupling makes to the gap is from HSE06 made self-consistent with it."], "structure": {"cell": {"a": 7.223, "c": 10.157}, "sites": [["Cs", "4i", 0, 0.5, 0.2282], ["Al", "1a", 0, 0, 0], ["Sb", "1d", 0.5, 0.5, 0.5], ["Cl", "2g", 0, 0, 0.2325], ["Cl", "2h", 0.5, 0.5, 0.2643], ["Cl", "4j", 0.2296, 0.2296, 0], ["Cl", "4k", 0.2654, 0.2654, 0.5]], "relaxed_in": "r²SCAN+rVV10", "starting_structure": "a guess, made by putting other elements into another crystal's structure, and relaxing or resizing it with learned potentials"}, "values": {"band_gap_eV": 1.8, "gap_type": null, "least_direct_gap_eV": null, "band_gap_with_spin_orbit_eV": 1.8}, "ground_state": {"method": "r²SCAN+rVV10", "program": "dft", "energy_above_hull_meV_per_atom": 0, "band_gap_eV": 0.96, "band_gap_with_spin_orbit_eV": 0.96, "magnetic_order": "none"}, "run_times": {"this_property": ["HSE06 single point with band energies (18 atoms, 32 k-points, bands at 1 k-point): 21 s on 32 vCPUs (Intel Xeon).", "HSE06 single point (18 atoms, 8 k-points): 12 s on 16 vCPUs (Intel Xeon).", "HSE06+SOC single point (18 atoms, 8 k-points): 24 s on 16 vCPUs (AMD EPYC).", "Together these used 21 vCPU-minutes."]}}